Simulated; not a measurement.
{"series": "Covers on the 0.61 nm (110) film of NiAl (CsCl type)", "what_changes": "the element on its upper face, at 8.6 atoms per nm²", "about": "These values are gathered from the members' own records, and the series may have further members that aren't given here. A pair of members is compared in the methods that have both. The methods disagree on it if two put it in opposite orders, each by more than any stated margin, and it's otherwise too close to tell if one is within that margin. Signs are counted likewise. A percentage is null where the mean size is within the margin. Agreement between methods doesn't show that they're right.", "quantities": [{"quantity": "the change in the ballistic conductance along [001], in % of the bare film's", "methods_and_checks": ["Plane-wave DFT in VASP, for perfect, free-standing cuts through the crystal, relaxed in r²SCAN, and scaled to each other method's lattice. The cover has one atom in each repeat of the bare film, or 8.6 per nm². It's perfectly ordered, so it changes the bands but scatters nothing. Its atoms lie 2.9 Å apart, in rows that are 4.0 Å apart and run at 0° to [001] and 90° to [1-10]. Sizes are nominal. The ballistic conductance counts the open channels at 300 K, and isn't a resistivity. It hasn't been checked against measurements."], "members": [{"member": "Cl", "note": "Cl atoms this close in their rows probably repel one another, so they bind more weakly than in a sparser cover, and their overlap may be much of the change in conductance.", "r²SCAN": -33.0, "PBEsol": -33.0, "RPBE": -32.0}, {"member": "F", "r²SCAN": -30.0, "PBEsol": -28.0, "RPBE": -29.0}, {"member": "H", "r²SCAN": -28.0, "PBEsol": -23.0, "RPBE": -21.0}, {"member": "N", "note": "In r²SCAN the cover is unstable to its molecules at this coverage.", "r²SCAN": -43.0, "PBEsol": -42.0, "RPBE": -42.0}, {"member": "O", "r²SCAN": -28.0, "PBEsol": -29.0, "RPBE": -30.0}], "agreement": {"margin": 3.0, "all methods": {"on_each_member's_sign": {"agree": 5, "disagree": 0}, "on_each_pair's_order": {"agree": 5, "disagree": 0, "too_close_to_tell": 5}}, "PBEsol against r²SCAN": {"on_each_member's_sign": {"agree": 5, "disagree": 0}, "on_each_pair's_order": {"agree": 6, "disagree": 0, "too_close_to_tell": 4}, "mean_difference": 1.4, "mean_absolute_difference_as_percent_of_the_mean_size": 5.6, "mean_absolute_difference_in_changes_between_members_as_percent_of_their_mean_size": 40.0}, "RPBE against r²SCAN": {"on_each_member's_sign": {"agree": 5, "disagree": 0}, "on_each_pair's_order": {"agree": 5, "disagree": 0, "too_close_to_tell": 5}, "mean_difference": 1.6, "mean_absolute_difference_as_percent_of_the_mean_size": 7.4, "mean_absolute_difference_in_changes_between_members_as_percent_of_their_mean_size": 51.4}}}, {"quantity": "the change in the ballistic conductance along [1-10], in % of the bare film's", "methods_and_checks": ["Plane-wave DFT in VASP, for perfect, free-standing cuts through the crystal, relaxed in r²SCAN, and scaled to each other method's lattice. The cover has one atom in each repeat of the bare film, or 8.6 per nm². It's perfectly ordered, so it changes the bands but scatters nothing. Its atoms lie 2.9 Å apart, in rows that are 4.0 Å apart and run at 0° to [001] and 90° to [1-10]. Sizes are nominal. The ballistic conductance counts the open channels at 300 K, and isn't a resistivity. It hasn't been checked against measurements."], "members": [{"member": "Cl", "note": "Cl atoms this close in their rows probably repel one another, so they bind more weakly than in a sparser cover, and their overlap may be much of the change in conductance.", "r²SCAN": -29.0, "PBEsol": -29.0, "RPBE": -30.0}, {"member": "F", "r²SCAN": 4.0, "PBEsol": 3.0, "RPBE": -1.0}, {"member": "H", "r²SCAN": -17.0, "PBEsol": -11.0, "RPBE": -11.0}, {"member": "N", "note": "In r²SCAN the cover is unstable to its molecules at this coverage.", "r²SCAN": -42.0, "PBEsol": -44.0, "RPBE": -45.0}, {"member": "O", "r²SCAN": -54.0, "PBEsol": -54.0, "RPBE": -55.0}], "agreement": {"margin": 3.0, "all methods": {"on_each_member's_sign": {"agree": 4, "disagree": 0, "too_close_to_tell": 1}, "on_each_pair's_order": {"agree": 10, "disagree": 0}}, "PBEsol against r²SCAN": {"on_each_member's_sign": {"agree": 4, "disagree": 0, "too_close_to_tell": 1}, "on_each_pair's_order": {"agree": 10, "disagree": 0}, "mean_difference": 0.6, "mean_absolute_difference_as_percent_of_the_mean_size": 6.2, "mean_absolute_difference_in_changes_between_members_as_percent_of_their_mean_size": 12.1}, "RPBE against r²SCAN": {"on_each_member's_sign": {"agree": 4, "disagree": 0, "too_close_to_tell": 1}, "on_each_pair's_order": {"agree": 10, "disagree": 0}, "mean_difference": -0.8, "mean_absolute_difference_as_percent_of_the_mean_size": 11.0, "mean_absolute_difference_in_changes_between_members_as_percent_of_their_mean_size": 17.0}}}]}